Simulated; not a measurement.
{"formula": "V10Ge7", "space_group": "P-31m", "property": "orbital make-up of the electronic states", "method": {"name": "r²SCAN, with Löwdin's projections of the states", "program": "our DFT code", "known_error": "In our tests on 61 crystals, our DFT code and VASP agreed within 0.05 eV on a centre and 1 point on a share nine times in ten, but another choice of orbitals often changes a share by 10 to 60% of itself, and typically moves a centre by 0.1 eV, or by 0.3 for an early metal's d and 0.7 for a metal's p."}, "notes": ["Our DFT code projects the states on free atoms' orbitals, made orthogonal by Löwdin's method, and our own script averages over energy, so counts and shares are approximate.", "A shell's centre is the mean energy of the middle 80% of its filled states, over all its element's atoms, and its marks are the means around their 10% and 90% points. Its count includes its share of the bonds, so a formally empty shell has one too.", "Energies are from the Fermi level, and states are counted down to −17 eV. A shell may have gaps between its marks, so its centre is a mean and needn't be a level. Weight in a distant band can pull a mark far out, and the centre too.", "Densities of states are of both spins, and are converged to about 5%, except beside narrow peaks and in dips. Those at the Fermi level are averaged over about 0.1 eV, so beside a steep edge they take in its tail.", "The rest of the states lies in shells that aren't named, such as most elements' outer s, or in no orbital, as between the atoms. Most metals' empty p shells aren't projected on, so their neighbours' counts and shares take in part of that weight.", "The remaining notes are on the crystal's structure and ground state.", "r²SCAN can give a metal moments that are too large, or that the real one lacks, and can choose the wrong order."], "caution": "The crystal's structure or ground state is in some doubt; see the notes after the results.", "structure": {"cell": {"a": 7.399, "c": 5.048}, "sites": [["V", "2c", "1/3", "2/3", 0], ["V", "2d", "1/3", "2/3", 0.5], ["V", "6k", 0.2658, 0, 0.2707], ["Ge", "1a", 0, 0, 0], ["Ge", "6k", 0.3893, 0, 0.7539]], "relaxed_in": "r²SCAN", "starting_structure": "a guess, made by putting other elements into another crystal's structure, and relaxing or resizing it with learned potentials"}, "values": {"filled_shells": {"V 3d": {"electrons_per_atom": 4.0, "centre_eV": -2.0, "lower_mark_eV": -4.9, "upper_mark_eV": -0.5}, "Ge 4s": {"electrons_per_atom": 1.4, "centre_eV": -9.68, "lower_mark_eV": -11.4, "upper_mark_eV": -6.2}, "Ge 4p": {"electrons_per_atom": 3.1, "centre_eV": -3.86, "lower_mark_eV": -6.8, "upper_mark_eV": -1.9}}, "states_at_the_fermi_level_per_eV_per_atom": 0.6, "mean_states_per_eV_per_atom_in_ranges_from_the_fermi_level": {"−1.5 to 0 eV": 0.68, "−0.3 to 0 eV": 0.55, "0 to 0.3 eV": 0.72, "0 to 1.5 eV": 1.07}, "shares_at_the_fermi_level_percent": {"V 3d": 92, "Ge 4p": 5, "Ge 4s": 1, "the rest": 3}, "states_at_the_fermi_level_per_eV_per_atom_of_its_element": {"V 3d": 0.93, "Ge 4s": 0.008, "Ge 4p": 0.066}}, "ground_state": {"method": "r²SCAN", "program": "our DFT code", "energy_above_hull_meV_per_atom": 27, "magnetic_order": "ferrimagnetic", "kind_of_order_is_decided_in_this_method": false}, "notes_on_the_results": {"notes": ["Within 1.5 eV of the Fermi level the density of states, per eV and atom and averaged over about 0.1 eV, is highest (1.30) at +1.05 eV. Within 1.5 eV of the Fermi level it is lowest (0.52) at −0.10 eV.", "The remaining notes are on the crystal's structure and ground state.", "The magnetic order is undecided, since the lowest states are too close to rank with confidence.", "In its magnetic order, a distortion strains the crystal by up to 0.5% and shifts atoms by up to 0.01 Å, which is averaged out in the structure that is given."]}, "run_times": {"this_property": ["Our DFT code, r²SCAN single point with density of states (17 atoms, 252 k-points, 1,300-point k-mesh for the density of states, spin-polarised): 3.3 min on 16 vCPUs (AMD EPYC)."]}}